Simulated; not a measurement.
{"material": "Pm-3m Ca₃BiN(100) on Pnna GeAsSe(001)", "family": "junctions of semiconductors and insulators", "design": {"substrate": "GeAsSe", "film": "Ca3BiN", "fit": 1}, "method": "One abrupt interface between two stoichiometric slabs in vacuum, at 0 K, with the film strained to the substrate. Indices are on the axes of each space group's standard setting. Each crystal was relaxed beforehand in r²SCAN+rVV10 in VASP. The learned potential PET-MAD ranked its faces and endings, and with D3 chose the arrangement, and but for magnetic metals and some other magnets set the film's thinning and inner displacements and each slab's far face, which DFT holds as they are. r²SCAN+rVV10 in our DFT code (PAW, 480 eV, dipole correction) relaxed up to 6 Å on each side of the interface, and the same atoms of each slab alone, for up to three pairs of endings. The values are those of the pair with the highest work of separation less the cost of its two cuts, which is the potential's less what the bare slabs gain in DFT. Band edges are those of the unstrained bulk crystals in HSE06, plus any spin–orbit shift, lined up by the atoms' potentials in each slab's middle, and followed to the interface along any field there. The spin–orbit shifts of Ca₃BiN are HSE06's own, on that build. They're how far the whole zone's edges move, against the mean potential, when the coupling is turned on. The spin–orbit shifts of GeAsSe are from r²SCAN in VASP.", "check_against_measurements": {"summary": "The valence offsets were compared with published measurements on 103 pairs, whatever face was measured, and the conduction offsets on 40, many of them derived from measured gaps. They were 0.91 and 0.93 eV off (root mean square). Half of the valence offsets were within 0.38 eV, but 19 missed by over 1 eV, and the worst by 3.9 eV. Sorted afterwards, those with a face that is said to be made neutral by a partly filled plane, or with a warning of a field, did no better than predicting no change, and those with a gap of over 6 eV were about 1.2 eV off. The work and the dipole are unchecked. About a fifth of the library was added after this comparison: most of its magnets, ordered alloys and semimetals, every crystal of over 24 atoms, and those with Pr, Nd or a noble gas.", "properties": {"valence offset": {"bar": "missed, with a mean error in a change of 0.92 eV, against a bar of 0.35 and 1.76 for predicting no change", "least_change_taken_as_resolved": "0.95 eV"}, "conduction offset": {"bar": "missed, with a mean error in a change of 0.70 eV, against a bar of 0.35 and 1.42 for predicting no change", "least_change_taken_as_resolved": "0.95 eV"}}}, "warnings": ["Nothing tests how far the two crystals would react in time, or whether this interface could be grown. Other faces, endings or oxygen contents can give very different values."], "caution": "Some of these results are doubtful; see the notes after them.", "substrate": {"formula": "GeAsSe", "space_group": "Pnna", "lattice_lengths_A": [5.091, 10.189, 11.843], "face": "(001)", "cells_in_the_ending": 1, "outer_planes_before_relaxing": "As₂Se₂, Ge₃ at 1.6 Å, Ge at 1.8 Å", "on_the_relaxed_bare_face": "each element's outermost atom lies at a depth of 0.0 Å for Se, 0.3 Å for As and 1.5 Å for Ge", "hse06_gap_eV": 2.21, "r2scan_rvv10_gap_without_spin_orbit_coupling_eV": 1.83, "spin_orbit_coupling_included": true, "bare_ionisation_energy_eV": 6.01, "bare_electron_affinity_eV": 3.8}, "film": {"formula": "Ca3BiN", "space_group": "Pm-3m", "lattice_lengths_A": [4.877, 4.877, 4.877], "face": "(100)", "cells_in_the_ending": 2, "outer_planes_before_relaxing": "Ca₂N, Ca₂Bi₂ at 2.4 Å", "on_the_relaxed_bare_face": "each element's outermost atom lies at a depth of 0.0 Å for Ca, 0.1 Å for N and 2.2 Å for Bi", "note": "The lattice lengths are the unstrained crystal's, and the bare levels the strained film's.", "hse06_gap_eV": 0.6, "r2scan_rvv10_gap_without_spin_orbit_coupling_eV": 0.7, "spin_orbit_coupling_included": true, "bare_ionisation_energy_eV": 2.45, "bare_electron_affinity_eV": 1.85}, "fit": "2 cells of Ca₃BiN(100) on 1 of GeAsSe(001), with [001] along [100], in 51.9 Å² and 98 atoms; the film is strained by +4.5% and +4.4% in the plane and −1.8% along its normal", "values": {"valence_offset_eV": 1.57, "conduction_offset_eV": -0.04, "work_of_separation_J_per_m2": 1.03, "shortest_distance_across_A": 1.79, "interface_dipole_eV": -1.99, "alignment": "between types I and II, as the two conduction edges are nearly level"}, "standard_errors": {}, "definitions": {"valence_offset_eV": "The film's valence edge less the substrate's.", "conduction_offset_eV": "The film's conduction edge less the substrate's.", "work_of_separation_J_per_m2": "The energy to part the interface into two relaxed slabs, with the film still strained.", "shortest_distance_across_A": "The shortest distance between an atom of the substrate and one of the film.", "interface_dipole_eV": "How far joining raises the film's levels against the substrate's, from where a common vacuum level puts them."}, "search": ["the learned potential PET-MAD, with D3's dispersion, relaxed 32 placings of 2 pairs of endings, and has a work of separation of 1.11 J/m² for this one", "GeAsSe ends, before relaxing and in one cell of its face, in As₂Se₂, Ge₃ at 1.6 Å, Ge at 1.8 Å", "Ca₃BiN(100) is made neutral by a partly filled outer plane, and ends, before relaxing and in 2 cells of its face, in Ca₂N, Ca₂Bi₂ at 2.4 Å"], "other_endings": ["in the same DFT with Ca₃BiN ending in CaBi, Ca₄N₂ at 2.4 Å, which ranks 0.63 J/m² behind: valence offset +1.18 eV, conduction offset −0.42 eV, dipole −1.03 eV and work of separation 0.47 J/m², with a bare ionisation energy of 3.80 eV for Ca₃BiN and Bi–As nearest across (its joined cell's furthest atom, of Bi, moved 0.51 Å)"], "bonding": "shortest distance across 1.79 Å (N–As, the film's atom first); contacts within 1.17 times their covalent radii and 0.7 Å of both atoms' shortest: N–As 1.9 per nm² at 1.79 Å, Ca–Se 7.7 per nm² at 2.93–3.17 Å, Ca–As 1.9 per nm² at 3.13 Å", "structure": {"cell_A": [[5.091, 0.0, 0.0], [0.0, 10.189, 0.0], [0.0, 0.0, 60.48]], "symbols": "Se Se As As Ge Ge Ge Ge As As Se Se Se Se As As Ge Ge Ge Ge As As Se Se Se Se As As Ge Ge Ge Ge As As Se Se Se Se As As Ge Ge Ge Ge As As Se Se Ca Ca N Ca Bi Ca Bi Ca Ca N Ca Ca N Ca Bi Ca Bi Ca Ca N Ca Ca N Ca Bi Ca Bi Ca Ca N Ca Ca N Ca Bi Ca Bi Ca Ca N Ca Ca N Ca Bi Ca Bi Ca Ca N", "substrate_atoms": 48, "positions_from_the_learned_potential_A": [[4.74, 1.58, 6.82], [2.9, 8.61, 6.82], [0.4, 5.96, 7.09], [2.15, 4.23, 7.09], [3.82, 10.19, 8.3], [1.52, 7.64, 8.49], [1.03, 2.56, 8.49], [3.82, 5.1, 8.7], [0.41, 9.31, 9.9], [2.15, 0.88, 9.89], [4.72, 3.49, 10.17], [2.92, 6.7, 10.17], [0.36, 6.69, 12.79], [2.18, 3.5, 12.79], [4.69, 0.87, 13.03], [2.95, 9.32, 13.03], [1.27, 5.09, 14.28], [3.6, 2.55, 14.46], [4.04, 7.64, 14.46], [1.27, 0.0, 14.63], [4.69, 4.22, 15.88], [2.95, 5.97, 15.88], [0.36, 8.6, 16.12], [2.18, 1.59, 16.12], [4.73, 1.59, 18.72], [2.91, 8.6, 18.72], [0.4, 5.97, 18.95], [2.15, 4.22, 18.95], [3.82, 0.0, 20.2], [1.5, 7.64, 20.38], [1.05, 2.55, 20.38], [3.82, 5.09, 20.55], [0.4, 9.32, 21.8], [2.15, 0.87, 21.8], [4.73, 3.5, 22.04], [2.91, 6.69, 22.04], [0.07, 6.48, 24.45], [2.57, 3.54, 24.93], [0.11, 1.05, 25.2], [3.41, 9.48, 25.13], [1.7, 5.6, 25.88], [4.15, 2.83, 26.58], [3.7, 7.21, 26.22], [1.85, 0.22, 26.72], [0.54, 4.45, 27.79], [3.7, 5.94, 28.44], [1.16, 8.62, 28.06], [2.9, 1.71, 28.36], [3.87, 4.0, 53.55], [1.32, 1.43, 53.66], [3.87, 1.89, 53.61], [3.87, 1.34, 51.4], [1.32, 4.45, 51.53], [3.87, 7.12, 51.28], [1.32, 9.38, 51.25], [3.87, 4.29, 49.11], [1.33, 1.8, 49.02], [3.87, 1.8, 48.98], [3.87, 9.46, 48.88], [1.33, 6.87, 49.0], [3.87, 6.9, 49.03], [3.87, 1.79, 46.61], [1.33, 4.34, 46.61], [3.87, 6.88, 46.61], [1.33, 9.43, 46.61], [3.87, 4.34, 44.22], [1.33, 1.79, 44.22], [3.87, 1.79, 44.22], [3.87, 9.43, 44.22], [1.33, 6.88, 44.22], [3.87, 6.88, 44.22], [3.87, 1.79, 41.82], [1.33, 4.34, 41.82], [3.87, 6.88, 41.82], [1.33, 9.43, 41.82], [3.87, 4.34, 39.42], [1.33, 1.79, 39.42], [3.87, 1.79, 39.42], [3.87, 9.43, 39.42], [1.33, 6.88, 39.42], [3.87, 6.88, 39.42], [3.87, 1.79, 37.03], [1.33, 4.34, 37.03], [3.87, 6.88, 37.03], [1.33, 9.43, 37.03], [3.88, 4.34, 34.69], [1.32, 1.76, 34.6], [3.87, 1.78, 34.57], [3.88, 9.42, 34.55], [1.33, 6.9, 34.64], [3.87, 6.89, 34.67], [3.84, 1.94, 32.27], [1.33, 4.32, 32.43], [3.89, 6.7, 32.31], [1.34, 9.41, 32.19], [3.81, 9.14, 29.54], [1.3, 6.46, 30.0], [4.02, 6.87, 29.96]], "relaxed_positions_A": [[4.74, 1.58, 6.82], [2.9, 8.61, 6.82], [0.4, 5.96, 7.09], [2.15, 4.23, 7.09], [3.82, 10.19, 8.3], [1.52, 7.64, 8.49], [1.03, 2.56, 8.49], [3.82, 5.1, 8.7], [0.41, 9.31, 9.9], [2.15, 0.88, 9.89], [4.72, 3.49, 10.17], [2.92, 6.7, 10.17], [0.36, 6.69, 12.79], [2.18, 3.5, 12.79], [4.69, 0.87, 13.03], [2.95, 9.32, 13.03], [1.27, 5.09, 14.28], [3.6, 2.55, 14.46], [4.04, 7.64, 14.46], [1.27, 0.0, 14.63], [4.69, 4.22, 15.88], [2.95, 5.97, 15.88], [0.36, 8.6, 16.12], [2.18, 1.59, 16.12], [4.73, 1.59, 18.72], [2.91, 8.6, 18.72], [0.4, 5.97, 18.95], [2.15, 4.22, 18.95], [3.82, 0.0, 20.2], [1.5, 7.64, 20.38], [1.05, 2.55, 20.38], [3.82, 5.09, 20.55], [0.4, 9.32, 21.8], [2.15, 0.87, 21.8], [4.73, 3.5, 22.04], [2.91, 6.69, 22.04], [0.09, 6.5, 24.45], [2.57, 3.54, 24.93], [0.1, 1.06, 25.2], [3.39, 9.52, 25.11], [1.72, 5.61, 25.91], [4.14, 2.83, 26.58], [3.73, 7.26, 26.2], [1.83, 0.21, 26.74], [0.52, 4.45, 27.8], [3.7, 5.97, 28.42], [1.12, 8.61, 28.06], [2.87, 1.72, 28.35], [3.87, 3.98, 53.55], [1.33, 1.42, 53.66], [3.87, 1.88, 53.61], [3.88, 1.33, 51.4], [1.32, 4.43, 51.53], [3.87, 7.1, 51.27], [1.33, 9.36, 51.24], [3.88, 4.27, 49.11], [1.33, 1.79, 49.02], [3.87, 1.78, 48.97], [3.88, 9.44, 48.87], [1.33, 6.85, 48.99], [3.87, 6.88, 49.02], [3.87, 1.77, 46.61], [1.33, 4.32, 46.61], [3.87, 6.87, 46.61], [1.33, 9.41, 46.61], [3.87, 4.32, 44.21], [1.33, 1.77, 44.21], [3.87, 1.77, 44.21], [3.87, 9.41, 44.21], [1.33, 6.87, 44.21], [3.87, 6.87, 44.21], [3.87, 1.77, 41.82], [1.33, 4.32, 41.82], [3.87, 6.87, 41.82], [1.33, 9.41, 41.82], [3.87, 4.32, 39.42], [1.33, 1.77, 39.42], [3.87, 1.77, 39.42], [3.87, 9.41, 39.42], [1.33, 6.87, 39.42], [3.87, 6.87, 39.42], [3.87, 1.77, 37.02], [1.33, 4.32, 37.02], [3.87, 6.87, 37.02], [1.33, 9.41, 37.02], [3.88, 4.32, 34.7], [1.33, 1.76, 34.6], [3.88, 1.77, 34.56], [3.88, 9.4, 34.54], [1.33, 6.88, 34.64], [3.88, 6.88, 34.65], [3.86, 1.97, 32.27], [1.33, 4.3, 32.4], [3.87, 6.67, 32.33], [1.33, 9.38, 32.14], [3.78, 9.16, 29.65], [1.29, 6.47, 30.05], [4.0, 6.86, 29.94]], "largest_force_eV_per_A": 0.014}, "notes_on_the_results": {"warnings": ["In the slab of Ca₃BiN, the elements' potentials have shifted from the bulk's by amounts that differ by 0.29 eV, and their mean places its edges.", "Ca₃BiN's bare levels, and so the dipole, are those of its partly filled plane, and may be far from a real surface's. So may the line-up, where the crystals hardly bond.", "The crystals have begun to react or mix, and the values include that. These atoms have lost at least half of their shortest bonds to their own crystal, and are bonded to the other: 1 Se of GeAsSe (from Ge to Ca).", "The comparison with measurements had no search of the whole zone, and took every spin–orbit shift from r²SCAN, so it doesn't test how the edges of GeAsSe and Ca₃BiN are found here."]}, "run_times": ["structure search with the learned potential PET-MAD and D3 (98 atoms): 213 s on 16 vCPUs (AMD EPYC).", "r²SCAN+rVV10 potentials and edges of a bulk crystal in our DFT code, 2 runs (5 to 24 atoms): 5 to 32 s each on 16 vCPUs (AMD EPYC, Intel Xeon).", "HSE06 band edges of a bulk crystal in our DFT code (24 atoms): 33 s on 60 vCPUs (Intel Xeon).", "HSE06 band edges of a bulk crystal in our DFT code (5 atoms): 7 s on 16 vCPUs (AMD EPYC).", "r²SCAN+rVV10 relaxation of a slab in our DFT code, 5 runs (48 to 98 atoms): 32 to 726 s each on 16 vCPUs (Intel Xeon).", "r²SCAN+rVV10 single point of a slab in our DFT code, 5 runs (48 to 98 atoms): 31 to 226 s each on 16 vCPUs (Intel Xeon).", "HSE06 band edges of GeAsSe, at listed points and over the zone, in our DFT code (24 atoms): 42 s on 16 vCPUs (Intel Xeon).", "HSE06 band edges of Ca₃BiN, at listed points and over the zone, in our DFT code (5 atoms): 8 s on 16 vCPUs (AMD EPYC).", "HSE06 band edges of Ca₃BiN over the zone, without and with spin–orbit coupling, each started from r²SCAN, in our DFT code (5 atoms): 58 s on 16 vCPUs (Intel Xeon)."]}